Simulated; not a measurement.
{"formula": "VMo15", "space_group": "Cmmm", "property": "Bader charges", "method": {"name": "r²SCAN, with Bader's analysis of the density", "program": "our DFT code", "known_error": "In our tests on over 100 crystals, our DFT code's and VASP's mean charges of an element differed by 0.01 e in the median, and by about 0.3 e at most, in perchlorates, where our DFT code's match a calculation with all the electrons."}, "notes": ["Sites are numbered by element in the order of the structure's list, and are given only where an element's atoms differ by 0.05 e or more.", "A Bader charge is not an oxidation state: in a salt it's usually smaller, and in an alloy it also counts how the atoms share the space.", "Our own script averages the atoms' charges, and gives any maximum of the density on a bond between two like atoms of a non-metal or metalloid to those atoms.", "Electrons between the atoms, as in an electride, count as an atom's unless the density has a maximum there."], "structure": {"cell": {"a": 6.281, "b": 8.883, "c": 8.881}, "sites": [["V", "2a", 0, 0, 0], ["Mo", "2b", 0.5, 0, 0], ["Mo", "2c", 0.5, 0, 0.5], ["Mo", "2d", 0, 0, 0.5], ["Mo", "4e", 0.25, 0.25, 0], ["Mo", "4f", 0.25, 0.25, 0.5], ["Mo", "8n", 0, 0.249, 0.2485], ["Mo", "8o", 0.2488, 0, 0.2483]], "relaxed_in": "r²SCAN", "starting_structure": "a guess, made by putting other elements into another crystal's structure, and relaxing or resizing it with learned potentials"}, "values": {"mean_charges_e": {"V": 0.77, "Mo": -0.05}, "charges_of_unlike_sites_e": {"Mo1": -0.06, "Mo2": 0.0, "Mo3": 0.0, "Mo4": -0.14, "Mo5": 0.0, "Mo6": -0.03, "Mo7": -0.08}, "mean_basin_volumes_Å3": {"V": 10.8, "Mo": 15.8}}, "ground_state": {"method": "r²SCAN", "program": "our DFT code", "energy_above_hull_meV_per_atom": 0, "magnetic_order": "none"}, "run_times": {"this_property": ["Our DFT code, r²SCAN single point with Bader charges (16 atoms, 864 k-points): 43 s on 16 vCPUs (AMD EPYC)."]}}